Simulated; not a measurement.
{"material": "P4₂/mnm PbO₂(100) on P4₂/mbc SeO₂(100)", "family": "junctions of semiconductors and insulators", "design": {"substrate": "SeO2", "film": "PbO2", "fit": 1}, "method": "Our DFT code. r²SCAN+rVV10 with PAW at 480 eV and a dipole correction, on two stoichiometric slabs that meet at one interface, in vacuum. A metal's slab is about 12 Å thick, and another's about 18 to 22 Å, or less in the densest crystals. The learned potential PET-MAD, with D3, thins the strained film, relaxes each slab's far face, and searches the placings of a few stored endings. It moves a magnetic metal, and some other magnets, only as a whole, and those thin as a usual metal does. For up to three pairs of endings, DFT then relaxes up to 6 Å on each side of the interface, with the rest of the film rigid, and the same atoms of each slab alone. The values are those of the pair with the highest work of separation less the cost of its two cuts, which is the potential's less what the bare slabs gain in DFT. Band edges are the unstrained bulk crystals' in HSE06, plus spin–orbit shifts from r²SCAN in VASP where an element is as heavy as Cu (in a magnet, only with Se, Br, Te or I). They are lined up by the atoms' potentials in each slab's middle, and followed to the interface along any field there. Where a metal's carriers enter r²SCAN's own bands, they are read just behind the relaxed atoms. The crystals were relaxed once beforehand in VASP's r²SCAN+rVV10, and PET-MAD ranked their faces.", "check_against_measurements": {"summary": "The valence offsets were compared with published measurements on 103 pairs, whatever face was measured, and the conduction offsets on 40, many of them derived from measured gaps. They were 0.91 and 0.93 eV off (root mean square). Half of the valence offsets were within 0.38 eV, but 19 missed by over 1 eV, and the worst by 3.9 eV. Sorted afterwards, those with a face that is said to be made neutral by a partly filled plane, or with a warning of a field, did no better than predicting no change, and those with a gap of over 6 eV were about 1.2 eV off. The work and the dipole are unchecked. About a fifth of the library was added after this comparison: most of its magnets, ordered alloys and semimetals, every crystal of over 24 atoms, and those with Pr, Nd or a noble gas.", "properties": {"valence offset": {"bar": "missed, with a mean error in a change of 0.92 eV, against a bar of 0.35 and 1.76 for predicting no change", "least_change_taken_as_resolved": "0.95 eV"}, "conduction offset": {"bar": "missed, with a mean error in a change of 0.70 eV, against a bar of 0.35 and 1.42 for predicting no change", "least_change_taken_as_resolved": "0.95 eV"}}}, "no_result": "PbO₂ has no gap in HSE06 with spin–orbit coupling.", "run_times": ["r²SCAN+rVV10 potentials and edges of a bulk crystal in our DFT code, 2 runs (6 to 24 atoms): 6 to 19 s each on 16 vCPUs (AMD EPYC, Intel Xeon).", "HSE06 band edges of a bulk crystal in our DFT code, 2 runs (6 to 24 atoms): 9 to 14 s each on 16 vCPUs (AMD EPYC).", "structure search with the learned potential PET-MAD and D3 (255 atoms): 865 s on 16 vCPUs (AMD EPYC)."]}